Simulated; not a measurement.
{"material": "Fm-3m Ca(100) on I-42d CdSnAs₂(100)", "family": "metals on semiconductors and insulators", "design": {"substrate": "CdSnAs2", "film": "Ca", "fit": 1}, "method": "Our DFT code. r²SCAN+rVV10 with PAW at 480 eV and a dipole correction, on two stoichiometric slabs that meet at one interface, in vacuum. A metal's slab is about 12 Å thick, and another's about 18 to 22 Å, or less in the densest crystals. The learned potential PET-MAD, with D3, thins the strained film, relaxes each slab's far face, and searches the placings of a few stored endings. It moves a magnetic metal, and some other magnets, only as a whole, and those thin as a usual metal does. For up to three pairs of endings, DFT then relaxes up to 6 Å on each side of the interface, with the rest of the film rigid, and the same atoms of each slab alone. The values are those of the pair with the highest work of separation less the cost of its two cuts, which is the potential's less what the bare slabs gain in DFT. Band edges are the unstrained bulk crystals' in HSE06, plus spin–orbit shifts from r²SCAN in VASP where an element is as heavy as Cu (in a magnet, only with Se, Br, Te or I). They are lined up by the atoms' potentials in each slab's middle, and followed to the interface along any field there. Where a metal's carriers enter r²SCAN's own bands, they are read just behind the relaxed atoms. The crystals were relaxed once beforehand in VASP's r²SCAN+rVV10, and PET-MAD ranked their faces.", "check_against_measurements": {"summary": "The barriers were compared with published measurements on 249 pairs, whatever face was measured and with a pair's two barriers related by its measured gap, and were 0.45 eV off for electrons and 0.53 for holes (root mean square), with the largest misses on wide gaps. Their differences between two substrates under one metal beat predicting none, though for electrons only narrowly without the gaps of over 5 eV, but those between two metals on one substrate didn't: they were 0.44 eV off against 0.38, though 70% of those measured at 0.2 eV or more had the right sign. The works were compared with those of 62 pairs, mostly from liquid drops on ceramics or glass and then raised by 28% (the median by which the solid metals' calculated surface energies exceed their liquids' measured surface tensions), and were 0.76 J/m² too high on average, most of all on nitrides, SiC and diamond, and their differences were worse than predicting none (1.04 against 0.54 J/m²). The dipole is unchecked. Where two metals' barriers were calculated to differ by 0.65 eV or more, the measured difference was typically a third of that, so a ranking of metals is the calculation's, and may not hold in real contacts. The 25 electron barriers that were calculated at 0.6 eV or less, with 1.5 eV or more for holes, were 0.5 eV too low on average. About a fifth of the library was added after this comparison: most of its magnets, ordered alloys and semimetals, every crystal of over 24 atoms, and those with Pr, Nd or a noble gas. Eleven electron barriers with those metals, seven of them Cr's, were then 0.77 eV off, or 0.43 without Cr on BN, which was 2.2 eV too low. Three more were stopped unfinished.", "properties": {"electron barrier": {"bar": "missed, with an error in a change of substrate of 0.63 eV, against a bar of 0.40 and 1.31 for predicting no change", "least_change_taken_as_resolved": "0.65 eV"}, "hole barrier": {"bar": "missed, with an error in a change of substrate of 0.80 eV, against a bar of 0.40 and 1.71 for predicting no change", "least_change_taken_as_resolved": "0.8 eV"}}, "failed": {"a barrier's change between two metals on one substrate": "an error of 0.44 eV, against a bar of 0.40 and 0.38 for predicting no change", "work of separation": "an error in a change of 1.04 J/m², against a bar of 0.45 and 0.54 for predicting no change"}}, "known_limit": "Against measurements of liquid metals on crystals with a gap, this method's works of separation did worse than predicting no change. They are those of ideal, clean faces, and can be many times the measured ones, above all on diamond, SiC and nitrides. Our DFT code often warns that a k-mesh, which is shifted off Γ, lacks the crystal's symmetry. For 107 bulk crystals with that warning, the HSE06 gaps were within 0.1 eV of VASP's. Its effect on the slabs is untested.", "no_result": "In the learned potential PET-MAD the two crystals' atoms mix at once, so the search found no abrupt interface.", "run_times": ["HSE06 band edges of a bulk crystal in our DFT code (8 atoms): 13 s on 16 vCPUs (AMD EPYC).", "r²SCAN+rVV10 potentials and edges of a bulk crystal in our DFT code (8 atoms): 7 s on 16 vCPUs (AMD EPYC)."]}